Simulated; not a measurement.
{"material": "Pm-3m BaSnO₃(110) on Fd-3m Ca₂Ta₂O₇(110)", "family": "junctions of semiconductors and insulators", "design": {"substrate": "Ca2Ta2O7", "film": "BaSnO3", "fit": 1}, "method": "One abrupt interface between two stoichiometric slabs in vacuum, at 0 K, with the film strained to the substrate. Indices are on the axes of each space group's standard setting. Each crystal was relaxed beforehand in r²SCAN+rVV10 in VASP. The learned potential PET-MAD ranked its faces and endings, and with D3 chose the arrangement, and but for magnetic metals and some other magnets set the film's thinning and inner displacements and each slab's far face, which DFT holds as they are. r²SCAN+rVV10 in our DFT code (PAW, 480 eV, dipole correction) relaxed up to 6 Å on each side of the interface, and the same atoms of each slab alone, for up to three pairs of endings. The values are those of the pair with the highest work of separation less the cost of its two cuts, which is the potential's less what the bare slabs gain in DFT. Band edges are those of the unstrained bulk crystals in HSE06, plus any spin–orbit shift from r²SCAN in VASP, lined up by the atoms' potentials in each slab's middle, and followed to the interface along any field there.", "check_against_measurements": {"summary": "The valence offsets were compared with published measurements on 103 pairs, whatever face was measured, and the conduction offsets on 40, many of them derived from measured gaps. They were 0.91 and 0.93 eV off (root mean square). Half of the valence offsets were within 0.38 eV, but 19 missed by over 1 eV, and the worst by 3.9 eV. Sorted afterwards, those with a face that is said to be made neutral by a partly filled plane, or with a warning of a field, did no better than predicting no change, and those with a gap of over 6 eV were about 1.2 eV off. The work and the dipole are unchecked. About a fifth of the library was added after this comparison: most of its magnets, ordered alloys and semimetals, every crystal of over 24 atoms, and those with Pr, Nd or a noble gas.", "properties": {"valence offset": {"bar": "missed, with a mean error in a change of 0.92 eV, against a bar of 0.35 and 1.76 for predicting no change", "least_change_taken_as_resolved": "0.95 eV"}, "conduction offset": {"bar": "missed, with a mean error in a change of 0.70 eV, against a bar of 0.35 and 1.42 for predicting no change", "least_change_taken_as_resolved": "0.95 eV"}}}, "known_limit": "Our DFT code often warns that a k-mesh, which is shifted off Γ, lacks the crystal's symmetry. For 107 bulk crystals with that warning, the HSE06 gaps were within 0.1 eV of VASP's. Its effect on the slabs is untested.", "warnings": ["Nothing tests how far the two crystals would react in time, or whether this interface could be grown. Other faces, endings or oxygen contents can give very different values."], "caution": "Some of these results are doubtful; see the notes after them.", "substrate": {"formula": "Ca2Ta2O7", "space_group": "Fd-3m", "lattice_lengths_A": [10.412, 10.412, 10.412], "face": "(110)", "cells_in_the_ending": 1, "outer_planes_before_relaxing": "O₂, CaTa at 0.4 Å, O₂ at 0.8 Å, Ca₂Ta₂O₆ at 2.3 Å (the cut goes through a plane of O₄, and leaves it partly filled, with O₂)", "on_the_relaxed_bare_face": "each element's outermost atom lies at a depth of 0.0 Å for O, 0.5 Å for Ca and 0.5 Å for Ta", "hse06_gap_eV": 3.71, "r2scan_rvv10_gap_without_spin_orbit_coupling_eV": 2.78, "spin_orbit_coupling_included": true, "bare_ionisation_energy_eV": 6.14, "bare_electron_affinity_eV": 2.43}, "film": {"formula": "BaSnO3", "space_group": "Pm-3m", "lattice_lengths_A": [4.123, 4.123, 4.123], "face": "(110)", "cells_in_the_ending": 1, "outer_planes_before_relaxing": "O, BaSnO at 1.5 Å, O₂ at 2.9 Å (the cut goes through a plane of O₂, and leaves it partly filled, with O)", "on_the_relaxed_bare_face": "each element's outermost atom lies at a depth of 0.0 Å for O, 1.0 Å for Ba and 1.3 Å for Sn", "note": "The lattice lengths are the unstrained crystal's, and the bare levels the strained film's.", "hse06_gap_eV": 2.58, "r2scan_rvv10_gap_without_spin_orbit_coupling_eV": 1.63, "spin_orbit_coupling_included": true, "bare_ionisation_energy_eV": 7.55, "bare_electron_affinity_eV": 4.97}, "fit": "3 cells of BaSnO₃(110) on 1 of Ca₂Ta₂O₇(110), with [1-11] along [1-10], in 76.7 Å² and 215 atoms; the film is strained by +3.1% and +3.1% in the plane and −1.7% along its normal", "values": {"valence_offset_eV": -1.56, "conduction_offset_eV": -2.69, "work_of_separation_J_per_m2": 1.15, "shortest_distance_across_A": 1.97, "interface_dipole_eV": -0.15, "alignment": "staggered (type II), with the lower conduction edge in BaSnO₃ and the higher valence edge in Ca₂Ta₂O₇"}, "standard_errors": {}, "definitions": {"valence_offset_eV": "The film's valence edge less the substrate's.", "conduction_offset_eV": "The film's conduction edge less the substrate's.", "work_of_separation_J_per_m2": "The energy to part the interface into two relaxed slabs, with the film still strained.", "shortest_distance_across_A": "The shortest distance between an atom of the substrate and one of the film.", "interface_dipole_eV": "How far joining raises the film's levels against the substrate's, from where a common vacuum level puts them."}, "search": ["the learned potential PET-MAD, with D3's dispersion, relaxed 32 placings, and has a work of separation of 1.21 J/m² for this one", "Ca₂Ta₂O₇ ends, before relaxing and in one cell of its face, in O₂, CaTa at 0.4 Å, O₂ at 0.8 Å, Ca₂Ta₂O₆ at 2.3 Å (the cut goes through a plane of O₄, and leaves it partly filled, with O₂)", "BaSnO₃ ends, before relaxing and in one cell of its face, in O, BaSnO at 1.5 Å, O₂ at 2.9 Å (the cut goes through a plane of O₂, and leaves it partly filled, with O)"], "other_endings": [], "bonding": "shortest distance across 1.97 Å (O–Ta, the film's atom first); contacts within 1.17 times their covalent radii and 0.7 Å of both atoms' shortest: O–Ta 1.3 per nm² at 1.97 Å, Sn–O 1.3 per nm² at 2.07 Å, O–Ca 2.6 per nm² at 2.39–2.48 Å, Ba–O 2.6 per nm² at 2.58–2.86 Å", "structure": {"cell_A": [[7.362, 0.0, 0.0], [0.0, 10.412, 0.0], [0.0, 0.0, 53.76]], "symbols": "O O Ca Ta O O Ca Ca Ta Ta O O O O O O O O O O Ca Ca Ta Ta O O O O Ca Ca Ta Ta O O O O O O O O O O Ca Ca Ta Ta O O O O Ca Ca Ta Ta O O O O O O O O O O Ca Ca Ta Ta O O O O Ca Ca Ta Ta O O O O O O O O O O Ca Ca Ta Ta O O O O Ca Ca Ta Ta O O O O O O O O Ca Ta O O O Ba Sn O O O Ba Sn O O O Ba Sn O O O Ba Sn O O O Ba Sn O O O Ba Sn O O O Ba Sn O O O Ba Sn O O O Ba Sn O O O Ba Sn O O O Ba Sn O O O Ba Sn O O O Ba Sn O O O Ba Sn O O O Ba Sn O O O Ba Sn O O O Ba Sn O O O Ba Sn O O O Ba Sn O O O Ba Sn O O O Ba Sn O O", "substrate_atoms": 110, "positions_from_the_learned_potential_A": [[5.86, 2.85, 6.96], [1.5, 2.85, 6.95], [3.67, 3.96, 7.46], [7.36, 3.8, 7.45], [1.37, 5.4, 7.71], [6.0, 5.41, 7.71], [1.88, 1.3, 9.08], [5.48, 1.3, 9.08], [1.76, 6.42, 9.27], [5.6, 6.42, 9.27], [3.68, 2.78, 9.22], [7.36, 0.31, 9.41], [0.0, 7.27, 9.18], [3.68, 6.17, 8.87], [7.36, 3.28, 9.25], [3.68, 10.11, 9.21], [1.47, 5.22, 10.65], [2.26, 7.92, 10.42], [5.11, 7.92, 10.42], [5.89, 5.22, 10.65], [0.0, 9.18, 10.96], [3.68, 3.78, 11.18], [7.36, 3.82, 11.13], [3.68, 9.24, 10.83], [5.91, 2.67, 11.47], [5.1, 0.05, 11.49], [2.25, 0.04, 11.49], [1.45, 2.67, 11.47], [5.52, 6.51, 12.88], [1.84, 6.51, 12.88], [5.52, 1.3, 12.88], [1.84, 1.3, 12.88], [0.0, 7.81, 12.88], [3.68, 5.21, 12.88], [3.68, 2.01, 12.88], [0.0, 0.59, 12.88], [3.68, 8.4, 12.88], [0.0, 4.61, 12.88], [5.1, 0.0, 14.3], [5.94, 2.6, 14.3], [1.42, 2.6, 14.3], [2.26, 0.0, 14.3], [3.68, 3.9, 14.72], [0.0, 9.11, 14.72], [3.68, 9.11, 14.72], [0.0, 3.9, 14.72], [2.26, 7.81, 15.15], [1.42, 5.21, 15.15], [5.94, 5.21, 15.15], [5.1, 7.81, 15.15], [1.84, 1.3, 16.57], [5.52, 1.3, 16.57], [1.84, 6.51, 16.57], [5.52, 6.51, 16.57], [3.68, 2.6, 16.57], [0.0, 0.0, 16.57], [0.0, 7.21, 16.57], [3.68, 5.8, 16.57], [0.0, 3.2, 16.57], [3.68, 9.82, 16.57], [1.42, 5.21, 17.99], [2.26, 7.81, 17.99], [5.1, 7.81, 17.99], [5.94, 5.21, 17.99], [0.0, 9.11, 18.41], [3.68, 3.9, 18.41], [0.0, 3.9, 18.41], [3.68, 9.11, 18.41], [5.94, 2.6, 18.83], [5.1, 0.0, 18.83], [2.26, 0.0, 18.83], [1.42, 2.6, 18.83], [5.46, 6.62, 20.2], [1.86, 6.6, 20.21], [5.51, 1.25, 20.24], [1.85, 1.26, 20.21], [7.35, 7.84, 20.23], [3.67, 5.25, 20.19], [3.69, 2.05, 20.21], [0.0, 0.62, 20.22], [3.65, 8.45, 20.23], [0.04, 4.64, 20.25], [5.07, 0.03, 21.63], [5.95, 2.61, 21.68], [1.45, 2.64, 21.63], [2.28, 0.06, 21.66], [3.68, 3.79, 21.9], [7.33, 9.13, 22.15], [3.66, 9.19, 22.31], [0.02, 3.8, 22.04], [2.15, 7.96, 22.63], [1.54, 5.26, 22.46], [5.81, 5.2, 22.37], [5.1, 7.87, 22.5], [1.9, 1.26, 23.82], [5.48, 1.29, 23.95], [1.74, 6.44, 23.86], [5.54, 6.4, 23.75], [3.64, 2.72, 23.83], [7.36, 0.28, 23.64], [7.28, 7.22, 23.93], [3.64, 6.42, 24.25], [0.17, 3.43, 23.9], [3.71, 9.99, 23.95], [1.36, 5.42, 25.41], [5.79, 5.19, 25.17], [3.82, 3.59, 25.81], [7.27, 3.94, 25.84], [6.04, 2.55, 25.91], [1.38, 3.07, 26.76], [3.82, 1.35, 46.81], [6.07, 2.36, 45.81], [2.6, 2.21, 45.55], [1.14, 0.64, 45.57], [1.17, 3.22, 44.47], [3.67, 1.46, 44.01], [1.32, 0.52, 42.74], [0.1, 3.98, 42.8], [6.27, 2.22, 42.81], [3.8, 1.37, 41.35], [1.34, 3.1, 41.35], [6.25, 2.23, 39.92], [2.57, 2.23, 39.92], [1.34, 0.5, 39.92], [1.34, 3.1, 38.49], [3.8, 1.37, 38.49], [1.34, 0.5, 37.05], [0.11, 3.97, 37.05], [6.25, 2.23, 37.05], [3.8, 1.37, 35.62], [1.34, 3.1, 35.62], [6.25, 2.23, 34.18], [2.57, 2.23, 34.18], [1.34, 0.5, 34.18], [1.34, 3.1, 32.75], [3.8, 1.37, 32.75], [1.34, 0.49, 31.39], [0.13, 3.99, 31.32], [6.28, 2.2, 31.28], [3.7, 1.43, 29.92], [1.36, 3.24, 29.75], [6.02, 2.2, 28.51], [2.33, 2.11, 28.38], [1.07, 0.54, 28.59], [3.72, 1.53, 27.14], [6.27, 4.82, 46.81], [1.16, 5.83, 45.81], [5.06, 5.68, 45.55], [3.6, 4.11, 45.57], [3.62, 6.69, 44.47], [6.12, 4.93, 44.01], [3.77, 3.99, 42.74], [2.56, 7.45, 42.8], [1.36, 5.69, 42.81], [6.25, 4.84, 41.35], [3.8, 6.57, 41.35], [1.34, 5.71, 39.92], [5.02, 5.71, 39.92], [3.8, 3.97, 39.92], [3.8, 6.57, 38.49], [6.25, 4.84, 38.49], [3.8, 3.97, 37.05], [2.57, 7.44, 37.05], [1.34, 5.71, 37.05], [6.25, 4.84, 35.62], [3.8, 6.57, 35.62], [1.34, 5.71, 34.18], [5.02, 5.71, 34.18], [3.8, 3.97, 34.18], [3.8, 6.57, 32.75], [6.25, 4.84, 32.75], [3.76, 3.97, 31.35], [2.58, 7.45, 31.32], [1.39, 5.68, 31.3], [6.1, 4.9, 30.1], [3.77, 6.73, 29.76], [1.58, 5.84, 28.32], [5.25, 5.78, 28.53], [3.87, 4.48, 27.98], [6.73, 4.76, 27.5], [1.36, 8.29, 46.81], [3.61, 9.3, 45.81], [0.15, 9.15, 45.55], [6.05, 7.58, 45.57], [6.08, 10.16, 44.47], [1.21, 8.4, 44.01], [6.23, 7.46, 42.74], [5.01, 0.51, 42.8], [3.81, 9.16, 42.81], [1.34, 8.31, 41.35], [6.25, 10.04, 41.35], [3.8, 9.18, 39.92], [0.11, 9.18, 39.92], [6.25, 7.44, 39.92], [6.25, 10.04, 38.49], [1.34, 8.31, 38.49], [6.25, 7.44, 37.05], [5.02, 0.5, 37.05], [3.8, 9.18, 37.05], [1.34, 8.31, 35.62], [6.25, 10.04, 35.62], [3.8, 9.18, 34.18], [0.11, 9.18, 34.18], [6.25, 7.44, 34.18], [6.25, 10.04, 32.75], [1.34, 8.31, 32.75], [6.22, 7.46, 31.4], [4.98, 0.49, 31.3], [3.76, 9.21, 31.3], [1.18, 8.3, 30.08], [6.06, 10.04, 29.65], [3.67, 9.33, 28.23], [0.18, 9.07, 28.53], [6.02, 7.62, 28.28], [1.47, 8.29, 27.31]], "relaxed_positions_A": [[5.86, 2.85, 6.96], [1.5, 2.85, 6.95], [3.67, 3.96, 7.46], [7.36, 3.8, 7.45], [1.37, 5.4, 7.71], [6.0, 5.41, 7.71], [1.88, 1.3, 9.08], [5.48, 1.3, 9.08], [1.76, 6.42, 9.27], [5.6, 6.42, 9.27], [3.68, 2.78, 9.22], [7.36, 0.31, 9.41], [0.0, 7.27, 9.18], [3.68, 6.17, 8.87], [7.36, 3.28, 9.25], [3.68, 10.11, 9.21], [1.47, 5.22, 10.65], [2.26, 7.92, 10.42], [5.11, 7.92, 10.42], [5.89, 5.22, 10.65], [0.0, 9.18, 10.96], [3.68, 3.78, 11.18], [7.36, 3.82, 11.13], [3.68, 9.24, 10.83], [5.91, 2.67, 11.47], [5.1, 0.05, 11.49], [2.25, 0.04, 11.49], [1.45, 2.67, 11.47], [5.52, 6.51, 12.88], [1.84, 6.51, 12.88], [5.52, 1.3, 12.88], [1.84, 1.3, 12.88], [0.0, 7.81, 12.88], [3.68, 5.21, 12.88], [3.68, 2.01, 12.88], [0.0, 0.59, 12.88], [3.68, 8.4, 12.88], [0.0, 4.61, 12.88], [5.1, 0.0, 14.3], [5.94, 2.6, 14.3], [1.42, 2.6, 14.3], [2.26, 0.0, 14.3], [3.68, 3.9, 14.72], [0.0, 9.11, 14.72], [3.68, 9.11, 14.72], [0.0, 3.9, 14.72], [2.26, 7.81, 15.15], [1.42, 5.21, 15.15], [5.94, 5.21, 15.15], [5.1, 7.81, 15.15], [1.84, 1.3, 16.57], [5.52, 1.3, 16.57], [1.84, 6.51, 16.57], [5.52, 6.51, 16.57], [3.68, 2.6, 16.57], [0.0, 0.0, 16.57], [0.0, 7.21, 16.57], [3.68, 5.8, 16.57], [0.0, 3.2, 16.57], [3.68, 9.82, 16.57], [1.42, 5.21, 17.99], [2.26, 7.81, 17.99], [5.1, 7.81, 17.99], [5.94, 5.21, 17.99], [0.0, 9.11, 18.41], [3.68, 3.9, 18.41], [0.0, 3.9, 18.41], [3.68, 9.11, 18.41], [5.94, 2.6, 18.83], [5.1, 0.0, 18.83], [2.26, 0.0, 18.83], [1.42, 2.6, 18.83], [5.46, 6.62, 20.19], [1.86, 6.61, 20.2], [5.51, 1.25, 20.23], [1.85, 1.26, 20.21], [7.35, 7.84, 20.25], [3.67, 5.24, 20.21], [3.69, 2.04, 20.23], [0.0, 0.62, 20.23], [3.64, 8.46, 20.24], [0.04, 4.64, 20.26], [5.08, 0.03, 21.64], [5.96, 2.61, 21.68], [1.44, 2.64, 21.63], [2.27, 0.06, 21.66], [3.68, 3.79, 21.91], [7.33, 9.14, 22.16], [3.65, 9.2, 22.3], [0.02, 3.81, 22.04], [2.15, 7.96, 22.65], [1.53, 5.26, 22.49], [5.82, 5.19, 22.41], [5.09, 7.86, 22.5], [1.89, 1.23, 23.82], [5.49, 1.28, 23.91], [1.74, 6.46, 23.87], [5.53, 6.41, 23.76], [3.64, 2.71, 23.84], [7.36, 0.24, 23.71], [7.27, 7.22, 23.96], [3.64, 6.42, 24.28], [0.17, 3.42, 23.91], [3.72, 9.99, 23.94], [1.35, 5.43, 25.43], [5.78, 5.19, 25.2], [3.82, 3.59, 25.79], [7.25, 3.94, 25.81], [6.03, 2.55, 25.91], [1.36, 3.09, 26.79], [3.81, 1.36, 46.78], [6.06, 2.37, 45.79], [2.6, 2.22, 45.53], [1.14, 0.65, 45.55], [1.17, 3.23, 44.44], [3.67, 1.46, 43.99], [1.31, 0.52, 42.72], [0.1, 3.99, 42.78], [6.26, 2.23, 42.79], [3.79, 1.38, 41.33], [1.34, 3.11, 41.33], [6.25, 2.24, 39.9], [2.57, 2.24, 39.9], [1.34, 0.51, 39.9], [1.34, 3.11, 38.46], [3.79, 1.38, 38.46], [1.34, 0.51, 37.03], [0.11, 3.98, 37.03], [6.25, 2.24, 37.03], [3.79, 1.38, 35.6], [1.34, 3.11, 35.6], [6.25, 2.24, 34.16], [2.57, 2.24, 34.16], [1.34, 0.51, 34.16], [1.34, 3.11, 32.73], [3.79, 1.38, 32.73], [1.34, 0.5, 31.35], [0.13, 4.0, 31.29], [6.28, 2.21, 31.28], [3.7, 1.43, 29.91], [1.37, 3.24, 29.76], [6.02, 2.21, 28.47], [2.31, 2.13, 28.36], [1.08, 0.54, 28.6], [3.71, 1.52, 27.15], [6.27, 4.83, 46.78], [1.16, 5.84, 45.79], [5.05, 5.69, 45.53], [3.6, 4.12, 45.55], [3.62, 6.7, 44.44], [6.12, 4.94, 43.99], [3.77, 4.0, 42.72], [2.56, 7.46, 42.78], [1.35, 5.7, 42.79], [6.25, 4.85, 41.33], [3.79, 6.58, 41.33], [1.34, 5.71, 39.9], [5.02, 5.71, 39.9], [3.79, 3.98, 39.9], [3.79, 6.58, 38.46], [6.25, 4.85, 38.46], [3.79, 3.98, 37.03], [2.57, 7.45, 37.03], [1.34, 5.71, 37.03], [6.25, 4.85, 35.6], [3.79, 6.58, 35.6], [1.34, 5.71, 34.16], [5.02, 5.71, 34.16], [3.79, 3.98, 34.16], [3.79, 6.58, 32.73], [6.25, 4.85, 32.73], [3.76, 3.98, 31.29], [2.58, 7.45, 31.28], [1.38, 5.69, 31.3], [6.1, 4.91, 30.11], [3.77, 6.72, 29.74], [1.58, 5.85, 28.24], [5.26, 5.76, 28.51], [3.87, 4.44, 28.02], [6.72, 4.76, 27.52], [1.36, 8.3, 46.78], [3.61, 9.31, 45.79], [0.14, 9.16, 45.53], [6.05, 7.59, 45.55], [6.07, 10.17, 44.44], [1.21, 8.41, 43.99], [6.22, 7.47, 42.72], [5.01, 0.52, 42.78], [3.81, 9.17, 42.79], [1.34, 8.32, 41.33], [6.25, 10.05, 41.33], [3.79, 9.19, 39.9], [0.11, 9.19, 39.9], [6.25, 7.45, 39.9], [6.25, 10.05, 38.46], [1.34, 8.32, 38.46], [6.25, 7.45, 37.03], [5.02, 0.51, 37.03], [3.79, 9.19, 37.03], [1.34, 8.32, 35.6], [6.25, 10.05, 35.6], [3.79, 9.19, 34.16], [0.11, 9.19, 34.16], [6.25, 7.45, 34.16], [6.25, 10.05, 32.73], [1.34, 8.32, 32.73], [6.22, 7.47, 31.36], [4.98, 0.5, 31.27], [3.76, 9.21, 31.31], [1.2, 8.31, 30.05], [6.07, 10.03, 29.64], [3.68, 9.35, 28.17], [0.18, 9.09, 28.5], [6.04, 7.6, 28.31], [1.46, 8.34, 27.25]], "largest_force_eV_per_A": 0.041}, "notes_on_the_results": {"warnings": ["Ca₂Ta₂O₇'s bare levels, and so the dipole, are those of its partly filled plane, and may be far from a real surface's. So may the line-up, where the crystals hardly bond.", "BaSnO₃'s bare levels, and so the dipole, are those of its partly filled plane, and may be far from a real surface's. So may the line-up, where the crystals hardly bond.", "The crystals have begun to react or mix, and the values include that. These atoms have lost at least half of their shortest bonds to their own crystal, and are bonded to the other: 1 O of BaSnO₃ (from Sn to Ca)."]}, "run_times": ["structure search with the learned potential PET-MAD and D3 (215 atoms): 659 s on 16 vCPUs (AMD EPYC).", "r²SCAN+rVV10 potentials and edges of a bulk crystal in our DFT code, 2 runs (5 to 22 atoms): 8 s each on 16 vCPUs (AMD EPYC).", "HSE06 band edges of a bulk crystal in our DFT code (22 atoms): 15 s on 60 vCPUs (Intel Xeon).", "HSE06 band edges of a bulk crystal in our DFT code (5 atoms): 6 s on 16 vCPUs (AMD EPYC).", "r²SCAN+rVV10 relaxation of a slab in our DFT code, 3 runs (105 to 215 atoms): 69 to 421 s each on 16 vCPUs (AMD EPYC).", "r²SCAN+rVV10 single point of a slab in our DFT code, 3 runs (105 to 215 atoms): 68 to 270 s each on 16 vCPUs (AMD EPYC)."]}